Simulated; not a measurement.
{"series": "Ordered monolayers: R–COOH → RCOO* + H*; bare rutile TiO₂(110); 5.23 molecules per nm²", "what_changes": "the tail", "about": "These values are gathered from the members' own records, and the series may have further members that aren't given here. A pair of members is compared in the methods that have both. The methods disagree on it if two put it in opposite orders, each by more than any stated margin, and it's otherwise too close to tell if one is within that margin. Signs are counted likewise. A percentage is null where the mean size is within the margin. Agreement between methods doesn't show that they're right.", "quantities": [{"quantity": "the energy of the equation, per molecule, in eV", "methods_and_checks": ["Plane-wave PAW DFT in VASP 6.6.1, at 0 K with no vibrations. rev-vdW-DF2 relaxed the structures, and r²SCAN+rVV10, optB88-vdW and BEEF-vdW are single points on those. These calculations missed our marks against measured monolayers, as their changes of work function are off by 69 to 87%, mostly too negative, and their energies are unchecked. A second, harder search of 55 random layers found a packing over 0.1 eV lower for 3 of them, by up to 0.3 eV (16%). It moved their changes of work function, which depend strongly on the packing, by about 0.14 eV (12%) on average, and by up to 1.6 eV."], "members": [{"member": "R = ethyl", "note": "Not every molecule has a bond to the face, going by distances. Protons moved as it relaxed. In each cell the molecules have given 1 to the face, where by the equation they give 2. The values are of the relaxed structure.", "rev-vdW-DF2": -1.46, "r²SCAN+rVV10": -1.59, "optB88-vdW": -1.63, "BEEF-vdW": -1.1}, {"member": "R = butyl", "note": "Not every molecule has a bond to the face, going by distances. Protons moved as it relaxed. In each cell the molecules have given 1 to the face, where by the equation they give 2. The values are of the relaxed structure.", "rev-vdW-DF2": -1.58, "r²SCAN+rVV10": -1.71, "optB88-vdW": -1.83, "BEEF-vdW": -1.18}, {"member": "R = phenyl", "note": "Not every molecule has a bond to the face, going by distances. Protons moved as it relaxed. In each cell the molecules have given 1 to the face, where by the equation they give 2. The values are of the relaxed structure.", "rev-vdW-DF2": -1.64, "r²SCAN+rVV10": -1.81, "optB88-vdW": -1.88, "BEEF-vdW": -1.16}, {"member": "R = benzyl", "note": "Not every molecule has a bond to the face, going by distances. Protons moved as it relaxed. In each cell the molecules have given 1 to the face, where by the equation they give 2. The values are of the relaxed structure.", "rev-vdW-DF2": -1.54, "r²SCAN+rVV10": -1.74, "optB88-vdW": -1.82, "BEEF-vdW": -0.9}, {"member": "R = octyl", "note": "Not every molecule has a bond to the face, going by distances. Protons moved as it relaxed. In each cell the molecules have given 1 to the face, where by the equation they give 2. The values are of the relaxed structure.", "rev-vdW-DF2": -1.93, "r²SCAN+rVV10": -2.06, "optB88-vdW": -2.32, "BEEF-vdW": -1.43}, {"member": "R = 11-aminoundecyl", "note": "Not every molecule has a bond to the face, going by distances. Protons moved as it relaxed. In each cell the molecules have given 1 to the face, where by the equation they give 2. The values are of the relaxed structure.", "rev-vdW-DF2": -2.31, "r²SCAN+rVV10": -2.45, "optB88-vdW": -2.83, "BEEF-vdW": -1.68}, {"member": "R = 11-hydroxyundecyl", "note": "Not every molecule has a bond to the face, going by distances. Protons moved as it relaxed. In each cell the molecules have given 1 to the face, where by the equation they give 2. The values are of the relaxed structure.", "rev-vdW-DF2": -2.33, "r²SCAN+rVV10": -2.48, "optB88-vdW": -2.84, "BEEF-vdW": -1.71}, {"member": "R = undec-10-enyl", "note": "Not every molecule has a bond to the face, going by distances. Protons moved as it relaxed. In each cell the molecules have given 1 to the face, where by the equation they give 2. The values are of the relaxed structure.", "rev-vdW-DF2": -2.12, "r²SCAN+rVV10": -2.26, "optB88-vdW": -2.6, "BEEF-vdW": -1.57}, {"member": "R = undecyl", "note": "Not every molecule has a bond to the face, going by distances. Protons moved as it relaxed. In each cell the molecules have given 1 to the face, where by the equation they give 2. The values are of the relaxed structure.", "rev-vdW-DF2": -2.18, "r²SCAN+rVV10": -2.31, "optB88-vdW": -2.67, "BEEF-vdW": -1.64}, {"member": "R = biphenyl-4-yl", "note": "Not every molecule has a bond to the face, going by distances. Protons moved as it relaxed. In each cell the molecules have given 1 to the face, where by the equation they give 2. The values are of the relaxed structure.", "rev-vdW-DF2": -2.01, "r²SCAN+rVV10": -2.2, "optB88-vdW": -2.4, "BEEF-vdW": -1.31}, {"member": "R = dodecyl", "note": "Not every molecule has a bond to the face, going by distances. Protons moved as it relaxed. In each cell the molecules have given 1 to the face, where by the equation they give 2. The values are of the relaxed structure.", "rev-vdW-DF2": -2.27, "r²SCAN+rVV10": -2.39, "optB88-vdW": -2.8, "BEEF-vdW": -1.7}, {"member": "R = octadecyl", "note": "Not every molecule has a bond to the face, going by distances. Protons moved as it relaxed. In each cell the molecules have given 1 to the face, where by the equation they give 2. The values are of the relaxed structure.", "rev-vdW-DF2": -2.8, "r²SCAN+rVV10": -2.92, "optB88-vdW": -3.54, "BEEF-vdW": -2.1}], "agreement": {"margin": 0.1, "all methods": {"on_each_member's_sign": {"agree": 12, "disagree": 0}, "on_each_pair's_order": {"agree": 51, "disagree": 2, "too_close_to_tell": 13}}, "r²SCAN+rVV10 against rev-vdW-DF2": {"on_each_member's_sign": {"agree": 12, "disagree": 0}, "on_each_pair's_order": {"agree": 55, "disagree": 0, "too_close_to_tell": 11}, "mean_difference": -0.146, "mean_absolute_difference_as_percent_of_the_mean_size": 7.2, "mean_absolute_difference_in_changes_between_members_as_percent_of_their_mean_size": 6.2}, "optB88-vdW against rev-vdW-DF2": {"on_each_member's_sign": {"agree": 12, "disagree": 0}, "on_each_pair's_order": {"agree": 56, "disagree": 0, "too_close_to_tell": 10}, "mean_difference": -0.416, "mean_absolute_difference_as_percent_of_the_mean_size": 20.6, "mean_absolute_difference_in_changes_between_members_as_percent_of_their_mean_size": 39.7}, "BEEF-vdW against rev-vdW-DF2": {"on_each_member's_sign": {"agree": 12, "disagree": 0}, "on_each_pair's_order": {"agree": 52, "disagree": 0, "too_close_to_tell": 14}, "mean_difference": 0.557, "mean_absolute_difference_as_percent_of_the_mean_size": 27.7, "mean_absolute_difference_in_changes_between_members_as_percent_of_their_mean_size": 27.3}}}, {"quantity": "the change of work function, in eV", "methods_and_checks": ["Plane-wave PAW DFT in VASP 6.6.1, at 0 K with no vibrations. rev-vdW-DF2 relaxed the structures, and r²SCAN+rVV10, optB88-vdW and BEEF-vdW are single points on those. These calculations missed our marks against measured monolayers, as their changes of work function are off by 69 to 87%, mostly too negative, and their energies are unchecked. A second, harder search of 55 random layers found a packing over 0.1 eV lower for 3 of them, by up to 0.3 eV (16%). It moved their changes of work function, which depend strongly on the packing, by about 0.14 eV (12%) on average, and by up to 1.6 eV."], "members": [{"member": "R = ethyl", "note": "Not every molecule has a bond to the face, going by distances. Protons moved as it relaxed. In each cell the molecules have given 1 to the face, where by the equation they give 2. The values are of the relaxed structure.", "rev-vdW-DF2": -2.18, "r²SCAN+rVV10": -2.22, "optB88-vdW": -2.17, "BEEF-vdW": -2.09}, {"member": "R = butyl", "note": "Not every molecule has a bond to the face, going by distances. Protons moved as it relaxed. In each cell the molecules have given 1 to the face, where by the equation they give 2. The values are of the relaxed structure.", "rev-vdW-DF2": -2.05, "r²SCAN+rVV10": -2.08, "optB88-vdW": -2.04, "BEEF-vdW": -1.96}, {"member": "R = phenyl", "note": "Not every molecule has a bond to the face, going by distances. Protons moved as it relaxed. In each cell the molecules have given 1 to the face, where by the equation they give 2. The values are of the relaxed structure.", "rev-vdW-DF2": -2.45, "r²SCAN+rVV10": -2.5, "optB88-vdW": -2.46, "BEEF-vdW": -2.39}, {"member": "R = benzyl", "note": "Not every molecule has a bond to the face, going by distances. Protons moved as it relaxed. In each cell the molecules have given 1 to the face, where by the equation they give 2. The values are of the relaxed structure.", "rev-vdW-DF2": -1.86, "r²SCAN+rVV10": -1.9, "optB88-vdW": -1.86, "BEEF-vdW": -1.78}, {"member": "R = octyl", "note": "Not every molecule has a bond to the face, going by distances. Protons moved as it relaxed. In each cell the molecules have given 1 to the face, where by the equation they give 2. The values are of the relaxed structure.", "rev-vdW-DF2": -2.0, "r²SCAN+rVV10": -2.04, "optB88-vdW": -1.99, "BEEF-vdW": -1.92}, {"member": "R = 11-aminoundecyl", "note": "Not every molecule has a bond to the face, going by distances. Protons moved as it relaxed. In each cell the molecules have given 1 to the face, where by the equation they give 2. The values are of the relaxed structure.", "rev-vdW-DF2": -2.16, "r²SCAN+rVV10": -2.2, "optB88-vdW": -2.15, "BEEF-vdW": -2.05}, {"member": "R = 11-hydroxyundecyl", "note": "Not every molecule has a bond to the face, going by distances. Protons moved as it relaxed. In each cell the molecules have given 1 to the face, where by the equation they give 2. The values are of the relaxed structure.", "rev-vdW-DF2": -2.52, "r²SCAN+rVV10": -2.56, "optB88-vdW": -2.51, "BEEF-vdW": -2.41}, {"member": "R = undec-10-enyl", "note": "Not every molecule has a bond to the face, going by distances. Protons moved as it relaxed. In each cell the molecules have given 1 to the face, where by the equation they give 2. The values are of the relaxed structure.", "rev-vdW-DF2": -1.55, "r²SCAN+rVV10": -1.57, "optB88-vdW": -1.55, "BEEF-vdW": -1.48}, {"member": "R = undecyl", "note": "Not every molecule has a bond to the face, going by distances. Protons moved as it relaxed. In each cell the molecules have given 1 to the face, where by the equation they give 2. The values are of the relaxed structure.", "rev-vdW-DF2": -2.05, "r²SCAN+rVV10": -2.09, "optB88-vdW": -2.04, "BEEF-vdW": -1.96}, {"member": "R = biphenyl-4-yl", "note": "Not every molecule has a bond to the face, going by distances. Protons moved as it relaxed. In each cell the molecules have given 1 to the face, where by the equation they give 2. The values are of the relaxed structure.", "rev-vdW-DF2": -2.5, "r²SCAN+rVV10": -2.55, "optB88-vdW": -2.51, "BEEF-vdW": -2.44}, {"member": "R = dodecyl", "note": "Not every molecule has a bond to the face, going by distances. Protons moved as it relaxed. In each cell the molecules have given 1 to the face, where by the equation they give 2. The values are of the relaxed structure.", "rev-vdW-DF2": -1.98, "r²SCAN+rVV10": -2.01, "optB88-vdW": -1.98, "BEEF-vdW": -1.9}, {"member": "R = octadecyl", "note": "Not every molecule has a bond to the face, going by distances. Protons moved as it relaxed. In each cell the molecules have given 1 to the face, where by the equation they give 2. The values are of the relaxed structure.", "rev-vdW-DF2": -2.1, "r²SCAN+rVV10": -2.14, "optB88-vdW": -2.09, "BEEF-vdW": -2.01}], "agreement": {"margin": 0.3, "all methods": {"on_each_member's_sign": {"agree": 12, "disagree": 0}, "on_each_pair's_order": {"agree": 33, "disagree": 0, "too_close_to_tell": 33}}, "r²SCAN+rVV10 against rev-vdW-DF2": {"on_each_member's_sign": {"agree": 12, "disagree": 0}, "on_each_pair's_order": {"agree": 34, "disagree": 0, "too_close_to_tell": 32}, "mean_difference": -0.0383, "mean_absolute_difference_as_percent_of_the_mean_size": 1.8, "mean_absolute_difference_in_changes_between_members_as_percent_of_their_mean_size": 2.8}, "optB88-vdW against rev-vdW-DF2": {"on_each_member's_sign": {"agree": 12, "disagree": 0}, "on_each_pair's_order": {"agree": 34, "disagree": 0, "too_close_to_tell": 32}, "mean_difference": 0.00417, "mean_absolute_difference_as_percent_of_the_mean_size": 0.4, "mean_absolute_difference_in_changes_between_members_as_percent_of_their_mean_size": 2.6}, "BEEF-vdW against rev-vdW-DF2": {"on_each_member's_sign": {"agree": 12, "disagree": 0}, "on_each_pair's_order": {"agree": 33, "disagree": 0, "too_close_to_tell": 33}, "mean_difference": 0.0842, "mean_absolute_difference_as_percent_of_the_mean_size": 4.0, "mean_absolute_difference_in_changes_between_members_as_percent_of_their_mean_size": 5.9}}}]}